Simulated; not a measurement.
{"formula": "Nb4MoSi3", "space_group": "I4/mcm", "property": "orbital make-up of the electronic states", "method": {"name": "r²SCAN, with Löwdin's projections of the states", "program": "our DFT code", "known_error": "In our tests on 61 crystals, our DFT code and VASP agreed within 0.05 eV on a centre and 1 point on a share nine times in ten, but another choice of orbitals often changes a share by 10 to 60% of itself, and typically moves a centre by 0.1 eV, or by 0.3 for an early metal's d and 0.7 for a metal's p."}, "notes": ["Our DFT code projects the states on free atoms' orbitals, made orthogonal by Löwdin's method, and our own script averages over energy, so counts and shares are approximate.", "A shell's centre is the mean energy of the middle 80% of its filled states, over all its element's atoms, and its marks are the means around their 10% and 90% points. Its count includes its share of the bonds, so a formally empty shell has one too.", "Energies are from the Fermi level, and states are counted down to −17 eV. A shell may have gaps between its marks, so its centre is a mean and needn't be a level. Weight in a distant band can pull a mark far out, and the centre too.", "Densities of states are of both spins, and are converged to about 5%, except beside narrow peaks and in dips. Those at the Fermi level are averaged over about 0.1 eV, so beside a steep edge they take in its tail.", "The rest of the states lies in shells that aren't named, such as most elements' outer s, or in no orbital, as between the atoms. Most metals' empty p shells aren't projected on, so their neighbours' counts and shares take in part of that weight."], "structure": {"cell": {"a": 9.965, "c": 5.029}, "sites": [["Nb", "16k", 0.0786, 0.2199, 0], ["Mo", "4b", 0, 0.5, 0.25], ["Si", "4a", 0, 0, 0.25], ["Si", "8h", 0.161, 0.661, 0]], "relaxed_in": "r²SCAN", "starting_structure": "a guess, made by putting other elements into another crystal's structure, and relaxing or resizing it with learned potentials"}, "values": {"filled_shells": {"Nb 4d": {"electrons_per_atom": 4.4, "centre_eV": -2.52, "lower_mark_eV": -6.0, "upper_mark_eV": -0.6}, "Mo 4d": {"electrons_per_atom": 5.3, "centre_eV": -2.87, "lower_mark_eV": -5.5, "upper_mark_eV": -0.8}, "Si 3p": {"electrons_per_atom": 2.8, "centre_eV": -3.77, "lower_mark_eV": -6.1, "upper_mark_eV": -1.7}}, "states_at_the_fermi_level_per_eV_per_atom": 0.61, "mean_states_per_eV_per_atom_in_ranges_from_the_fermi_level": {"−1.5 to 0 eV": 0.62, "−0.3 to 0 eV": 0.52, "0 to 0.3 eV": 0.62, "0 to 1.5 eV": 0.59}, "shares_at_the_fermi_level_percent": {"Nb 4d": 65, "Mo 4d": 18, "Si 3p": 9, "the rest": 7}, "states_at_the_fermi_level_per_eV_per_atom_of_its_element": {"Nb 4d": 0.8, "Mo 4d": 0.89, "Si 3p": 0.15}}, "ground_state": {"method": "r²SCAN", "program": "our DFT code", "energy_above_hull_meV_per_atom": 10, "magnetic_order": "none"}, "notes_on_the_results": {"notes": ["Within 1.5 eV of the Fermi level the density of states, per eV and atom and averaged over about 0.1 eV, is highest (0.93) at the lower end of that range. Within 1.5 eV of the Fermi level it is lowest (0.43) at −0.30 eV."]}, "run_times": {"this_property": ["Our DFT code, r²SCAN single point with density of states (16 atoms, 8×8×8 k-mesh, 15×15×15 k-mesh for the density of states): 47 s on 16 vCPUs (AMD EPYC)."]}}